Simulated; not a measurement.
{"formula": "Ba2Pd3Cu", "space_group": "R-3m", "property": "orbital make-up of the electronic states", "method": {"name": "r²SCAN, with Löwdin's projections of the states", "program": "our DFT code", "known_error": "In our tests on 61 crystals, our DFT code and VASP agreed within 0.05 eV on a centre and 1 point on a share nine times in ten, but another choice of orbitals often changes a share by 10 to 60% of itself, and typically moves a centre by 0.1 eV, or by 0.3 for an early metal's d and 0.7 for a metal's p."}, "notes": ["Our DFT code projects the states on free atoms' orbitals, made orthogonal by Löwdin's method, and our own script averages over energy, so counts and shares are approximate.", "A shell's centre is the mean energy of the middle 80% of its filled states, over all its element's atoms, and its marks are the means around their 10% and 90% points. Its count includes its share of the bonds, so a formally empty shell has one too.", "Energies are from the Fermi level, and states are counted down to −12 eV, or −17 for Ba 5p. A shell may have gaps between its marks, so its centre is a mean and needn't be a level. Weight in a distant band can pull a mark far out, and the centre too.", "Densities of states are of both spins, and are converged to about 5%, except beside narrow peaks and in dips. Those at the Fermi level are averaged over about 0.1 eV, so beside a steep edge they take in its tail.", "The empty d shell of Ba is projected on for the shares, and not for the counts.", "The d shell of Ba is wide enough to take in part of the neighbours' states, so its weight at the Fermi level can be too high.", "These states are calculated without spin–orbit coupling, which would split Ba 5p."], "caution": "Some of these results are doubtful; see the notes after them.", "values": {"filled_shells": {"Ba 5p": {"electrons_per_atom": 5.9, "centre_eV": -14.05, "lower_mark_eV": -14.8, "upper_mark_eV": -12.8}, "Pd 4d": {"electrons_per_atom": 9.6, "centre_eV": -2.94, "lower_mark_eV": -4.1, "upper_mark_eV": -1.8}, "Cu 3d": {"electrons_per_atom": 9.8, "centre_eV": -2.75, "lower_mark_eV": -3.7, "upper_mark_eV": -1.9}}, "states_at_the_fermi_level_per_eV_per_atom": 0.5, "mean_states_per_eV_per_atom_in_ranges_from_the_fermi_level": {"−1.5 to 0 eV": 0.32, "−0.3 to 0 eV": 0.47, "0 to 0.3 eV": 0.43, "0 to 1.5 eV": 0.58}, "shares_at_the_fermi_level_percent": {"Ba 5d": 37, "Pd 4d": 16, "Cu 3d": 3, "the rest": 44}, "states_at_the_fermi_level_per_eV_per_atom_of_its_element": {"Ba 5d": 0.55, "Pd 4d": 0.16, "Cu 3d": 0.096}}, "structure": {"cell": {"a": 5.789, "c": 13.141}, "sites": [["Ba", "6c", 0, 0, 0.3718], ["Pd", "9d", 0.5, 0, 0.5], ["Cu", "3a", 0, 0, 0]], "relaxed_in": "r²SCAN", "starting_structure": "a guess, made by putting other elements into a known structure and scaling its cell"}, "ground_state": {"method": "r²SCAN", "program": "our DFT code", "energy_above_hull_meV_per_atom": 52, "magnetic_order": "none"}, "notes_on_the_results": {"notes": ["Within 1.5 eV of the Fermi level the density of states, per eV and atom and averaged over about 0.1 eV, is highest (0.99) at +1.00 eV. Within 1.5 eV of the Fermi level it is lowest (0.049) at −0.65 eV.", "The rest of the states lies in shells that aren't named, such as most elements' outer s, or in no orbital, as between the atoms. At the Fermi level it is so large that the named shells are a poor description. Most metals' empty p shells aren't projected on, so their neighbours' counts and shares take in part of that weight."]}, "run_times": {"this_property": ["Our DFT code, r²SCAN single point with density of states, 2 runs (6 atoms, 8×8×8 k-mesh, 14×14×14 k-mesh for the density of states): 13 to 14 s each on 16 vCPUs (AMD EPYC).", "Of these, the runs added for the analysis of the shells (methods run: r²SCAN) used 3.7 vCPU-minutes.", "Of these, the runs added for the analysis of the Fermi level (methods run: r²SCAN) used 3.5 vCPU-minutes.", "A calculation may also rest on runs that weren't added for it."]}}